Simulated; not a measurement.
{"property": "the binding of an adsorbed atom to a step, and its effect on the step's energy", "crystal": "hcp Ru", "terrace": "(0001)", "step": "the A step (close-packed, with a square microfacet)", "guest": "H", "series": ["Adsorbed atoms at the A step (close-packed, with a square microfacet) on Ru(0001), by the guest", "H adsorbed at steps, by the surface and its step"], "method": "Plane-wave PAW DFT in VASP 6.6.1, in r²SCAN+rVV10, PBEsol and RPBE, with the datasets H and Ru (made for PBE), a cutoff of 400 eV and 0.3 eV of first-order Methfessel–Paxton smearing, from which the energies are extrapolated to none. In rVV10, b is 11.95. PBEsol relaxed the atoms, keeping their symmetry, until no force passed 0.019 eV/Å, with rough real-space projectors and 5 k-points in the whole zone. Each method's energy is a single point on that structure, stretched to the method's own bulk lattice, on 9 k-points in PBEsol and as dense a mesh in the others. The runs have no spin. There is no spin–orbit, zero-point or thermal term. No reconstruction was tried, though some real faces and edges have one. The slab is a (01-19) vicinal face of 138 atoms, about 5 layers thick with its lowest 69 atoms held, whose terraces are 10.5 Å wide on average, between A and B steps in turn. It has one guest in each 8.1 Å along the steps. All sites share that cell and k-mesh, and the single points have a dipole correction.", "definitions": "The guest was relaxed from 4 hollow, bridge and top sites in the terrace's middle, and from 7 at the step: the hollows beside its edge or its foot, which is the lower terrace's first bare row, and the edge's bridges and tops. Starts that ended alike are listed once, and one that slid to a repeat of a terrace's site nearer to a step is left out, though it can lie lower. Up to three sites at each place, within 0.15 eV of its lowest, then had each method's single point. No vibrations were calculated, so some sites may be saddles. Sites under the surface, at kinks or in place of a host's atom weren't tried, and may lie lower. The binding is the lowest energy in the terrace's middle less the lowest at the step, so a positive one means that the guest gathers at steps. The ratio of occupancies is the Boltzmann factor of that alone, for dilute guests in equilibrium. The change in the step's energy is for moving one guest from the terraces to each 8.1 Å of step. Distances are PBEsol's, with the edge and the terrace's plane taken at the unrelaxed sites, and neighbours' coordinates are along the step, across it towards the lower terrace, and up from the terrace. A change in the work function is from the clean slab's, is converged only to about 0.04 eV, and is left out where a run's density hadn't settled enough for that.", "known_errors": "This method missed our check against 30 observations of whether a guest gathers at steps, which asked it to beat always guessing steps. The sign of r²SCAN+rVV10's binding was right in 27 of the 29 that it was run on, and PBEsol's and RPBE's in 28 of 30, exactly as many as by that guess. Every wrong sign was that of a binding within about 0.06 eV of zero, and r²SCAN+rVV10's for Fe in Pt compared unlike magnetic states. The test is weak: only two of the observed guests stay on terraces, several were seen as rows and not as single atoms, and it doesn't test the binding's size. Those counts are for our usual k-mesh. On a denser one, r²SCAN+rVV10's binding of S on Cu(100) goes from just under zero to 0.02 eV, which makes that sign wrong too. The cell's size is the largest numerical error that we found. In PBEsol tests of guests on Cu, Mo and Ru, terraces about 1.5 times as wide moved the binding by 0.01 to 0.12 eV, which is 5 to 40% of those over 0.1 eV. From five to seven layers, that of Cu in Mo ranged from 0.30 to 0.35 eV. From five to eight, that of In in Cu fell from 0.13 to 0.09 eV, though on a denser k-mesh only from 0.11 to 0.10. Denser meshes moved four guests' bindings by at most 0.02 eV (17%), but that of S on a thinner slab of Cu(100) from 0.03 to 0.06 eV. For 40 guests on Cu and Ag that we chose for their sensitivity to the mesh, one 1.4 times as dense each way as our usual one moved the bindings by a median of 0.03 eV and by at most 0.05 eV, and those over 0.1 eV by 4 to 30%. On Al, a mesh 1.7 times as dense each way as our usual one moved them by up to 0.05 eV, which took that of Ag from 0.25 to 0.20 eV (20%). Relaxing in each method moved those of In and O on Cu, which have no spin, by under 0.01 eV (5%). In r²SCAN+rVV10 it lowered that of Mo in Cu, whose moment differs between methods, by 0.03 eV (19%). Randomly moved starts found no lower site in four cases.", "binding_to_the_step_eV": {"r²SCAN+rVV10": 0.01, "PBEsol": -0.04, "RPBE": 0.01}, "agreement": "Its sign is too close to tell in at least one method, which is within 0.05 eV of zero.", "lowest_at_the_step": {"r²SCAN+rVV10": "site 4", "PBEsol": "site 4, or site 5 or site 6, within 0.05 eV", "RPBE": "site 4"}, "check_of_the_k_mesh": "On the relaxations' mesh, which is about 1.5 times as coarse each way, PBEsol's binding changes by +20 meV (51%), and its energies relative to the terrace by up to 20 meV. The values' own mesh usually errs by much less.", "log10_of_the_ratio_of_the_best_step_site's_occupancy_to_the_best_terrace_site's": {"25 °C": {"r²SCAN+rVV10": 0.1, "PBEsol": -0.7, "RPBE": 0.2}, "200 °C": {"r²SCAN+rVV10": 0.1, "PBEsol": -0.4, "RPBE": 0.1}, "400 °C": {"r²SCAN+rVV10": 0.1, "PBEsol": -0.3, "RPBE": 0.1}}, "change_in_the_step's_energy_at_this_coverage_meV_per_ang": {"r²SCAN+rVV10": -1, "PBEsol": 5, "RPBE": -1}, "clean_A_and_B_steps_mean_energy_from_thicker_slabs_meV_per_ang": {"r²SCAN+rVV10": 229, "PBEsol": 230, "RPBE": 187}, "sites": [{"site": 1, "place": "on the terrace, in an fcc hollow", "nearest_atoms": "3 Ru of the terrace at 1.89 to 1.90 Å", "above_the_terrace's_plane_ang": 1.03, "energy_relative_to_the_lowest_on_the_terrace_eV": {"r²SCAN+rVV10": 0.0, "PBEsol": 0.0, "RPBE": 0.0}, "neighbours_from_the_guest_ang": ["Ru -1.35 0.76 -1.08", "Ru 1.35 0.76 -1.08", "Ru 0.00 -1.57 -1.07"]}, {"site": 2, "place": "on the terrace, in an hcp hollow", "nearest_atoms": "3 Ru of the terrace at 1.88 to 1.89 Å", "above_the_terrace's_plane_ang": 1.02, "energy_relative_to_the_lowest_on_the_terrace_eV": {"r²SCAN+rVV10": 0.09, "PBEsol": 0.08, "RPBE": 0.08}}, {"site": 3, "place": "on the terrace", "nearest_atoms": "1 Ru of the terrace at 1.64 Å", "above_the_terrace's_plane_ang": 1.58, "energy_above_this_place's_lowest_in_the_relaxations_eV": {"PBEsol": 0.49}}, {"site": 4, "place": "at the step", "nearest_atoms": "2 Ru of the edge at 1.80 Å", "beyond_the_edge_ang": 0.55, "above_the_edge_ang": 0.95, "energy_relative_to_the_lowest_on_the_terrace_eV": {"r²SCAN+rVV10": -0.01, "PBEsol": 0.04, "RPBE": -0.01}, "neighbours_from_the_guest_ang": ["Ru -1.32 -0.68 -1.02", "Ru 1.32 -0.68 -1.02", "Ru 0.00 -2.88 -1.02"]}, {"site": 5, "place": "at the step, in an fcc hollow", "nearest_atoms": "1 Ru of the foot at 1.86 Å and 2 Ru of the terrace at 1.90 Å", "beyond_the_edge_ang": 3.13, "above_the_edge_ang": -1.07, "energy_relative_to_the_lowest_on_the_terrace_eV": {"r²SCAN+rVV10": 0.05, "PBEsol": 0.04, "RPBE": 0.05}}, {"site": 6, "place": "at the step, in an fcc hollow", "nearest_atoms": "1 Ru of the edge at 1.89 Å and 2 Ru of the terrace at 1.91 Å", "beyond_the_edge_ang": -1.55, "above_the_edge_ang": 1.04, "energy_relative_to_the_lowest_on_the_terrace_eV": {"r²SCAN+rVV10": 0.06, "PBEsol": 0.06, "RPBE": 0.06}}, {"site": 7, "place": "at the step, in an hcp hollow", "nearest_atoms": "2 Ru of the edge at 1.87 Å and 1 Ru of the terrace at 2.00 Å", "beyond_the_edge_ang": -0.66, "above_the_edge_ang": 1.06, "energy_above_this_place's_lowest_in_the_relaxations_eV": {"PBEsol": 0.06}}, {"site": 8, "place": "at the step", "nearest_atoms": "1 Ru of the foot at 1.78 Å and 1 Ru of the edge at 1.82 Å", "beyond_the_edge_ang": 1.66, "above_the_edge_ang": -0.3, "energy_above_this_place's_lowest_in_the_relaxations_eV": {"PBEsol": 0.1}}, {"site": 9, "place": "at the step, in an hcp hollow", "nearest_atoms": "2 Ru of the foot at 1.88 Å and 1 Ru of the terrace at 1.89 Å", "beyond_the_edge_ang": 2.38, "above_the_edge_ang": -1.08, "energy_above_this_place's_lowest_in_the_relaxations_eV": {"PBEsol": 0.11}}, {"site": 10, "place": "at the step", "nearest_atoms": "2 Ru of the edge at 1.98 Å and 2 Ru of the foot at 2.08 Å", "beyond_the_edge_ang": 1.26, "above_the_edge_ang": -0.56, "energy_above_this_place's_lowest_in_the_relaxations_eV": {"PBEsol": 0.11}}], "clean_slab_in_PBEsol": {"work_function_eV": 4.86, "atom_of_the_terrace": {"neighbours_within_3.1_ang": 9, "filled_d_states'_centre_relative_to_the_Fermi_level_eV": -2.71}, "atom_of_the_foot": {"neighbours_within_3.1_ang": 10, "filled_d_states'_centre_relative_to_the_Fermi_level_eV": -2.84}, "atom_of_the_edge": {"neighbours_within_3.1_ang": 7, "filled_d_states'_centre_relative_to_the_Fermi_level_eV": -2.55}}, "bulk_lattices_ang": {"r²SCAN+rVV10": {"a": 2.701, "c": 4.253}, "PBEsol": {"a": 2.687, "c": 4.235}, "RPBE": {"a": 2.728, "c": 4.299}}, "run_times": ["r²SCAN+rVV10 fit of a bulk lattice, in VASP (2 atoms): 517 s on 16 vCPUs (AMD EPYC).", "PBEsol fit of a bulk lattice, in VASP (2 atoms): 189 s on 16 vCPUs (AMD EPYC).", "RPBE fit of a bulk lattice, in VASP (2 atoms): 158 s on 16 vCPUs (AMD EPYC).", "PBEsol relaxation of a slab, in VASP, 18 runs (46 to 139 atoms): 730 to 6,480 s each on 32 vCPUs (AMD EPYC, Intel Xeon).", "PBEsol relaxation of a slab, in VASP, which ended unfinished, 8 runs (139 atoms): 3,307 to 7,512 s each on 32 vCPUs (AMD EPYC, Intel Xeon).", "PBEsol single point of a slab, in VASP, 8 runs (138 to 139 atoms): 1,133 to 4,077 s each on 32 vCPUs (AMD EPYC).", "r²SCAN+rVV10 single point of a slab, in VASP, 6 runs (139 atoms): 2,137 to 4,490 s each on 32 vCPUs (AMD EPYC, Intel Xeon).", "RPBE single point of a slab, in VASP, 6 runs (139 atoms): 1,849 to 2,778 s each on 32 vCPUs (AMD EPYC, Intel Xeon)."]}